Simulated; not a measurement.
{"series": "Adsorption of the methylaluminium chlorides on aminated monoclinic HfO₂(001), with 3.8 bridging NH₂ and 3.8 bridging OH per nm²", "what_changes": "the number of Cl", "about": "These values are gathered from the members' own records, and the series may have further members that aren't given here. A pair of members is compared in the methods that have both. The methods disagree on it if two put it in opposite orders, each by more than any stated margin, and it's otherwise too close to tell if one is within that margin. Signs are counted likewise. A percentage is null where the mean size is within the margin. Agreement between methods doesn't show that they're right.", "quantities": [{"quantity": "adsorption energy, in eV", "methods_and_checks": ["Plane-wave PAW DFT, with one adsorbate in a periodic slab's cell. A learned potential proposed the poses, r²SCAN+rVV10 relaxed the best, and the other functionals took its lowest structure, which they relaxed again on metals and left as it was elsewhere, so another form may be lower in them. Each value is for the lowest structure found in which the adsorbate stays whole, counted from the clean slab and the free adsorbate, and is negative for binding. A member that reacted in every start, or in effect in its lowest structure, is missing. Reactions weren't searched for and no barrier was calculated, so a member with no remark on a lower product may be only metastable too. Members can also differ in their cell, as each one's coverage shows, and unlike surfaces in their slab's thickness and in how fully they're ended."], "members": [{"member": "AlMe3", "note": "0.9 per nm²; Al bonded to the surface's O at 1.89 Å; counted from a metastable form of the clean slab; counted from the monomer, though its vapour can be largely dimers; its class is unchecked against measurements", "r²SCAN+rVV10": -1.62, "rev-vdW-DF2": -1.3, "RPBE-D3": -1.33, "HSE06-D3": -1.73, "ωB97M-V": -1.66}, {"member": "AlMe2Cl", "note": "0.9 per nm²; Al bonded to the surface's O at 1.84 Å, hydrogen-bonded; counted from a metastable form of the clean slab; counted from the monomer, though its vapour can be largely dimers; its class is unchecked against measurements", "r²SCAN+rVV10": -2.1, "rev-vdW-DF2": -1.75, "RPBE-D3": -1.69, "HSE06-D3": -2.25, "ωB97M-V": -2.17}, {"member": "AlCl3", "note": "0.9 per nm²; Al bonded to the surface's O at 1.79 Å, hydrogen-bonded; counted from a metastable form of the clean slab; counted from the monomer, though its vapour can be largely dimers; its class is unchecked against measurements", "r²SCAN+rVV10": -2.59, "rev-vdW-DF2": -2.23, "RPBE-D3": -2.18, "HSE06-D3": -2.8, "ωB97M-V": -2.66}], "agreement": {"margin": 0.05, "all methods": {"on_each_member's_sign": {"agree": 3, "disagree": 0}, "on_each_pair's_order": {"agree": 3, "disagree": 0}}, "rev-vdW-DF2 against r²SCAN+rVV10": {"on_each_member's_sign": {"agree": 3, "disagree": 0}, "on_each_pair's_order": {"agree": 3, "disagree": 0}, "mean_difference": 0.343, "mean_absolute_difference_as_percent_of_the_mean_size": 16.3, "mean_absolute_difference_in_changes_between_members_as_percent_of_their_mean_size": 4.1}, "RPBE-D3 against r²SCAN+rVV10": {"on_each_member's_sign": {"agree": 3, "disagree": 0}, "on_each_pair's_order": {"agree": 3, "disagree": 0}, "mean_difference": 0.37, "mean_absolute_difference_as_percent_of_the_mean_size": 17.6, "mean_absolute_difference_in_changes_between_members_as_percent_of_their_mean_size": 12.4}, "HSE06-D3 against r²SCAN+rVV10": {"on_each_member's_sign": {"agree": 3, "disagree": 0}, "on_each_pair's_order": {"agree": 3, "disagree": 0}, "mean_difference": -0.157, "mean_absolute_difference_as_percent_of_the_mean_size": 7.4, "mean_absolute_difference_in_changes_between_members_as_percent_of_their_mean_size": 10.3}, "ωB97M-V against r²SCAN+rVV10": {"on_each_member's_sign": {"agree": 3, "disagree": 0}, "on_each_pair's_order": {"agree": 3, "disagree": 0}, "mean_difference": -0.06, "mean_absolute_difference_as_percent_of_the_mean_size": 2.9, "mean_absolute_difference_in_changes_between_members_as_percent_of_their_mean_size": 3.1}}}]}